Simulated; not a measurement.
{"series": "Adsorption of benzotriazole on metals with adsorbed O", "what_changes": "the metal, with its usual cover of O", "about": "These values are gathered from the members' own records, and the series may have further members that aren't given here. A pair of members is compared in the methods that have both. The methods disagree on it if two put it in opposite orders, each by more than any stated margin, and it's otherwise too close to tell if one is within that margin. Signs are counted likewise. A percentage is null where the mean size is within the margin. Agreement between methods doesn't show that they're right.", "quantities": [{"quantity": "adsorption energy, in eV", "methods_and_checks": ["Plane-wave PAW DFT, with one adsorbate in a periodic slab's cell. A learned potential proposed the poses, r²SCAN+rVV10 relaxed the best, and the other functionals took its lowest structure, which they relaxed again on metals and left as it was elsewhere, so another form may be lower in them. Each value is for the lowest structure found in which the adsorbate stays whole, counted from the clean slab and the free adsorbate, and is negative for binding. A member that reacted in every start, or in effect in its lowest structure, is missing. Reactions weren't searched for and no barrier was calculated, so a member with no remark on a lower product may be only metastable too. Members can also differ in their cell, as each one's coverage shows, and unlike surfaces in their slab's thickness and in how fully they're ended."], "members": [{"member": "Mo(110), with half a layer of O in threefold hollows (2×1)", "note": "0.9 per nm²; N bonded to the surface's Mo at 2.11 Å; its class is unchecked against measurements", "r²SCAN+rVV10": -2.2, "rev-vdW-DF2": -1.99, "vdW-DF2": -1.39}, {"member": "Ru(0001), with a quarter layer of O in hcp hollows (2×2)", "note": "1.0 per nm²; N bonded to the surface's Ru at 2.05 Å; its class is unchecked against measurements", "r²SCAN+rVV10": -1.91, "rev-vdW-DF2": -1.73, "vdW-DF2": -1.08}, {"member": "W(110), with half a layer of O in threefold hollows (2×1)", "note": "0.9 per nm²; N bonded to the surface's W at 2.09 Å; its class is unchecked against measurements", "r²SCAN+rVV10": -2.3, "rev-vdW-DF2": -2.06, "vdW-DF2": -1.37}, {"member": "Ir(111), with a quarter layer of O in fcc hollows (2×2)", "note": "1.0 per nm²; N bonded to the surface's Ir at 2.04 Å, hydrogen-bonded; its class is unchecked against measurements", "r²SCAN+rVV10": -1.89, "rev-vdW-DF2": -1.65, "vdW-DF2": -1.23}], "agreement": {"margin": 0.05, "all methods": {"on_each_member's_sign": {"agree": 4, "disagree": 0}, "on_each_pair's_order": {"agree": 4, "disagree": 1, "too_close_to_tell": 1}}, "rev-vdW-DF2 against r²SCAN+rVV10": {"on_each_member's_sign": {"agree": 4, "disagree": 0}, "on_each_pair's_order": {"agree": 5, "disagree": 0, "too_close_to_tell": 1}, "mean_difference": 0.217, "mean_absolute_difference_as_percent_of_the_mean_size": 10.5, "mean_absolute_difference_in_changes_between_members_as_percent_of_their_mean_size": 13.8}, "vdW-DF2 against r²SCAN+rVV10": {"on_each_member's_sign": {"agree": 4, "disagree": 0}, "on_each_pair's_order": {"agree": 4, "disagree": 0, "too_close_to_tell": 2}, "mean_difference": 0.807, "mean_absolute_difference_as_percent_of_the_mean_size": 38.9, "mean_absolute_difference_in_changes_between_members_as_percent_of_their_mean_size": 54.6}}}]}